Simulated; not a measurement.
{"formula": "CmHSe", "space_group": "P-6m2", "property": "magnetic ordering temperature, exchange couplings and magnons", "method": {"name": "r²SCAN fit to collinear orders' energies, with a classical Monte Carlo", "program": "The DFT code and UppASD 6.0.2", "known_error": "Our tests had too few crystals with such spins to give its error."}, "notes": ["These values belong to the calculated collinear order, which may well not be the real one, and another order would have others.", "The couplings are from the energies of collinear orders, with the relaxed crystal held. 18 runs were made, in cells of up to 12 atoms. The k-meshes have 48 to 108 points.", "The Curie–Weiss temperature is much rougher than an ordering temperature, and can have the wrong sign where couplings compete.", "With the same couplings, quantum spins S would have mean-field and Curie–Weiss temperatures (S + 1)/S times as large as these classical ones.", "The remaining notes are on the crystal's structure and ground state.", "Nearly all the compounds of Cm from which the hull is built are copies of like elements' compounds, so a missing competing phase is likelier than usual.", "The gap in r²SCAN is typically 20 to 30% too narrow, by our tests.", "With spin–orbit coupling a gap in r²SCAN is usually too narrow, so it needn't be nearer the real one than the gap without.", "r²SCAN can choose the wrong magnetic order, or give one to a crystal that really has none."], "caution": "Some of these results are doubtful; see the notes after them.", "structure": {"cell": {"a": 3.924, "c": 3.998}, "sites": [["Cm", "1a", 0, 0, 0], ["H", "1c", "1/3", "2/3", 0], ["Se", "1f", "2/3", "1/3", 0.5]], "relaxed_in": "r²SCAN", "starting_structure": "a guess, made by putting other elements into another crystal's structure, with its cell estimated from like compounds, by learned potentials and a fit to DFT's volumes"}, "values": {"neel_temperature_K": null}, "ground_state": {"method": "r²SCAN", "program": "dft", "energy_above_hull_meV_per_atom": 0, "magnetic_order": "antiferromagnetic"}, "notes_on_the_results": {"notes": ["Because of the f moments of Cm, none of the figures below is given as a value.", "They are fitted to E = −Σ J e·e over pairs of unit vectors, so a positive J favours parallel spins. There are 6 couplings, out to 7.9 Å, which take in those of longer bonds. Of the couplings, 3 are too small to tell from none, and taken as none. The fit misses the energies by 0.22 meV per spin, where those energies span 9.7 meV per spin. So large a misfit could hide weak couplings that matter, so the results are rough. The spins are Cm 7.0 μB, by the orders' net moments. Spin–orbit coupling is left out, and the functional describes the f moments of Cm badly, so what follows may be far from the truth.", "The chief couplings in meV, each with the first atom's number of such neighbours and how their spins lie: Cm–Cm −1.35 (6 at 3.92 Å, 67% opposed), −1.20 (2 at 4.00 Å, opposed), −0.23 (12 at 7.89 Å, 67% opposed).", "All of one atom's couplings add up to: Cm +6.00 meV. In such a sum each counts as positive where it favours this order. In the model, parallel spins lie 9.6 meV per spin above this order, with the structure held.", "Cooled in UppASD, the model ends in a spiral or canted state, 1.6 meV per spin below this order. That gain is 34.6% of the cooled state's energy. In that state the Cm–Cm pairs at 3.92 Å that are parallel in this order have a mean cosine of −0.50, and the Cm–Cm pairs at 3.92 Å that are opposed in this order have a mean cosine of −0.50.", "In a classical Monte Carlo (UppASD) the cooled state orders at 26 K, against 35 K in mean field. That state isn't the collinear order that was calculated. The Curie–Weiss temperature is −51 K for these classical spins."]}, "run_times": {"this_property": ["r²SCAN single point, 18 runs (spin-polarised): from 10 s (6 atoms, 108 k-points) to 75 s (12 atoms, 48 k-points) on 4 vCPUs (Intel Xeon), summing to 13 min.", "UppASD, classical Heisenberg Monte Carlo temperature scan with the model's ground state (4 spins and 40 couplings per cell, supercells of some thousands of spins): 28 s on 16 vCPUs (AMD EPYC).", "Together these used 59 vCPU-minutes."]}}